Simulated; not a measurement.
{"formula": "Mg2Ir3PtSn4", "space_group": "P-4m2", "property": "Bader charges", "method": {"name": "r²SCAN, with Bader's analysis of the density", "program": "our DFT code", "known_error": "In our tests on over 100 crystals, our DFT code's and VASP's mean charges of an element differed by 0.01 e in the median, and by about 0.3 e at most, in perchlorates, where our DFT code's match a calculation with all the electrons."}, "notes": ["Sites are numbered by element in the order of the structure's list, and are given only where an element's atoms differ by 0.05 e or more.", "A Bader charge is not an oxidation state: in a salt it's usually smaller, and in an alloy it also counts how the atoms share the space.", "Our own script averages the atoms' charges, and gives any maximum of the density on a bond between two like atoms of a non-metal or metalloid to those atoms.", "Electrons between the atoms, as in an electride, count as an atom's unless the density has a maximum there.", "The values leave out spin–orbit coupling."], "values": {"mean_charges_e": {"Mg": 1.59, "Ir": -1.52, "Pt": -0.84, "Sn": 0.56}, "charges_of_unlike_sites_e": {"Ir1": -0.78, "Ir2": -1.89, "Sn1": 0.61, "Sn2": 0.6, "Sn3": 0.51}, "mean_basin_volumes_Å3": {"Mg": 7.9, "Pt": 23.5, "Ir": 28.2, "Sn": 20.1}}, "structure": {"cell": {"a": 4.163, "c": 11.781}, "sites": [["Mg", "2g", 0, 0.5, 0.275], ["Pt", "1a", 0, 0, 0], ["Ir", "1b", 0.5, 0.5, 0], ["Ir", "2g", 0, 0.5, 0.6426], ["Sn", "1c", 0.5, 0.5, 0.5], ["Sn", "1d", 0, 0, 0.5], ["Sn", "2g", 0, 0.5, 0.8623]], "relaxed_in": "r²SCAN", "starting_structure": "a guess, made by putting other elements into a known structure and scaling its cell"}, "ground_state": {"method": "r²SCAN", "program": "our DFT code", "energy_above_hull_meV_per_atom": 258, "magnetic_order": "none"}, "run_times": {"this_property": ["Our DFT code, r²SCAN single point with Bader charges (10 atoms, 432 k-points): 51 s on 4 vCPUs (AMD EPYC)."]}}